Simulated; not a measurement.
{"property": "nucleation of a metal on a surface: a small cluster, flat against heaped", "metal": "Nb", "atoms": 2, "substrate": "monolayer WS₂", "series": ["Nb clusters on monolayer WS₂, by the number of atoms", "Clusters of 2 atoms on monolayer WS₂, by the metal", "Clusters of 2 Nb atoms, by the substrate"], "slab": "It's one free-standing layer. Its cell has 48 atoms.", "method": "Plane-wave PAW DFT in our DFT code, with a dipole correction, a 2×2 k-mesh and 0.03 eV of Gaussian smearing, from which the energies are extrapolated to none. r²SCAN+rVV10 (cutoff 450 eV) chose the structures. PBEsol (420 eV) and rev-vdW-DF2 (420 eV) relaxed those again wherever they give a value, with no wider search. Each of these has its own lattice constant. HSE06+D3(BJ) (420 eV) gives single points on r²SCAN+rVV10's structures. In our DFT code each final energy had a search for lower electronic states with collinear spins, which doesn't try every magnetic order. There is no spin–orbit, zero-point or thermal term, and no vibrations were calculated. The free atom is in each method's lowest state, which needn't be the real atom's.", "search": "The learned potentials PET-MAD-S v1.6.0 and PET-OMat-S v1.0.0 (with D3) and a third one relaxed 350 random, grown and altered starts, and any that split or came within 4.3 Å of its periodic image was dropped. r²SCAN+rVV10 at 450 eV on a 1×1 k-mesh shifted off Γ began to relax 13 of their low structures, and went on with 5, of which 3 had the full settings. A potential also chose some of the relaxations' steps, but every structure here ends on DFT's own forces (at most 0.06 eV/Å, or 0.08 in the other relaxed methods).", "definitions": "A cluster is heaped if an atom sits on top of others, or stands over 1.2 Å above one and clearly further from the slab, so an upright one counts. Any other is called flat, and can be tilted, puckered or even three-dimensional. Either may be a saddle. One under which a bond of the slab has parted counts apart, as reacted. Reactions, alloying and defects weren't searched for. But for their difference, the energies are of the lower of flat and heaped, and a positive binding is a gain.", "known_errors": "This method missed our own marks against measurements. In r²SCAN+rVV10, dimers' binding on metals had a median error of 47% (0.09 eV; always guessing the measured median gives 34%), too strong in 6 of 14, with the right sign in 10 of 11 changes over 0.1 eV. Lone atoms' binding, nearly all on metals, had a median error of 26% (0.53 eV; always guessing the measured median gives 15%), too strong in 21 of 26, with the right sign in 48 of 62 changes over 0.1 eV. Whether the flat cluster of six is the lower gave the observed wetting in 50 of 59 pairs, and wrongly said 'wets' in 9 and 'does not wet' in 0, while guessing that metals alone are wetted gets 50. No nitride, silica or passivated face was among these. A search of twice the effort from another seed, on 25 random pairs of this sort, ended over 0.1 eV lower for 8 of 129 structures and as much higher for 1 (by at most 1.2 eV, or 11% of that one's binding against free atoms). It found 6 forms that the first hadn't, and missed 3. With a denser mesh (and a metal one layer thicker) or a wider sheet, the binding per atom of 12 clusters of four against free atoms moved by at most 0.09 eV (2%). Heaped less flat moved by at most 0.11 eV (10% of its mean size), but for one case whose new search missed the lowest heap, by 2.0 eV.", "doubts": ["Some of these results are doubtful; see the notes after them."], "energies_eV": {"heaped less flat, for the whole cluster (positive if flat is lower)": {"r²SCAN+rVV10": 1.07, "PBEsol": 1.42, "rev-vdW-DF2": 1.11, "HSE06+D3(BJ)": 1.24}, "binding per atom, against lone adatoms": {"r²SCAN+rVV10": 1.03, "PBEsol": 1.44, "HSE06+D3(BJ)": 1.01}, "binding of the last atom, against a lone adatom": {"r²SCAN+rVV10": 2.07, "PBEsol": 2.87, "HSE06+D3(BJ)": 2.01}, "energy per atom over the bulk metal": {"r²SCAN+rVV10": 3.68, "PBEsol": 3.59, "rev-vdW-DF2": 3.55}, "binding per atom, against free atoms": {"r²SCAN+rVV10": 3.08, "PBEsol": 4.12, "rev-vdW-DF2": 3.79, "HSE06+D3(BJ)": 3.28}}, "agreement_on_the_sign": {"heaped less flat, for the whole cluster (positive if flat is lower)": "all 4 methods agree", "binding per atom, against lone adatoms": "all 4 methods agree"}, "structures_in_r²SCAN+rVV10": {"surface_cell_ang": [[12.68, 0.0], [6.34, 10.98]], "flat": {"shape": "a line", "raised_atoms": 0, "distances_between_neighbours_ang": [2.42], "each_atom's_nearest_in_the_slab_ang": ["S 2.28, S 2.39", "S 2.28, S 2.39"], "heights_over_the_clean_slab's_highest_atom_but_H_ang": [1.51, 1.51], "largest_move_of_a_slab_atom_but_H_ang": 1.05, "bader_charge_e": 1.74, "atoms'_Hirshfeld_moments_muB": [0.0, 0.0], "moment_of_the_cell_muB": 0.0, "highest_filled_and_lowest_empty_level_on_the_mesh_from_the_vacuum_eV": [-4.08, -3.37], "binding_within_the_cluster_lifted_off_and_frozen_eV": 2.78, "binding_of_that_frozen_cluster_to_the_slab_eV": 3.39, "distance_to_its_periodic_image_ang": 10.3, "atoms_from_its_middle_ang": ["Nb -0.60 1.05 0.00", "Nb 0.60 -1.05 0.00"], "nearest_slab_atoms_ang": ["S -1.54 -0.89 -0.74", "S 2.31 -0.44 -1.56", "S 0.78 2.22 -1.56", "S 0.68 -3.26 -1.50", "S -2.48 2.22 -1.50", "W -0.88 1.33 -3.06", "W 0.72 -1.43 -3.06"]}, "heaped": {"shape": "a line", "raised_atoms": 1, "distances_between_neighbours_ang": [2.04], "each_atom's_nearest_in_the_slab_ang": ["S 2.55, S 2.59, S 2.62", "S 3.62"], "heights_over_the_clean_slab's_highest_atom_but_H_ang": [1.82, 3.55], "largest_move_of_a_slab_atom_but_H_ang": 0.05, "bader_charge_e": 0.61, "atoms'_Hirshfeld_moments_muB": [0.0, 2.1], "moment_of_the_cell_muB": 2.0, "highest_filled_and_lowest_empty_level_on_the_mesh_from_the_vacuum_eV": [-4.18, -3.55], "binding_within_the_cluster_lifted_off_and_frozen_eV": 3.59, "binding_of_that_frozen_cluster_to_the_slab_eV": 1.51, "distance_to_its_periodic_image_ang": 11.7, "atoms_from_its_middle_ang": ["Nb 0.54 -0.10 -0.86", "Nb -0.54 0.10 0.86"], "nearest_slab_atoms_ang": ["S -1.03 0.82 -2.65", "S 0.54 -1.96 -2.67", "S 2.18 0.86 -2.67", "W 0.57 -0.09 -4.24"]}}, "states_in_HSE06+D3(BJ)": {"flat": {"moment_of_the_cell_muB": 0.0, "highest_filled_and_lowest_empty_level_on_the_mesh_from_the_vacuum_eV": [-4.22, -3.1]}, "heaped": {"moment_of_the_cell_muB": 2.0, "highest_filled_and_lowest_empty_level_on_the_mesh_from_the_vacuum_eV": [-4.3, -3.36]}, "clean slab": {"band_edges_from_the_vacuum_on_a_3x3_mesh_through_Gamma_eV": [-6.12, -3.79]}, "D3's_part_of_heaped_less_flat_which_can_jump_with_coordination_eV": 0.32}, "lone_adatom": {"binding_against_the_free_atom_eV": {"r²SCAN+rVV10": 2.05, "PBEsol": 2.68, "HSE06+D3(BJ)": 2.28}, "in_r²SCAN+rVV10": {"each_atom's_nearest_in_the_slab_ang": ["S 2.40, S 2.40, S 2.40"], "heights_over_the_clean_slab's_highest_atom_but_H_ang": [1.49], "largest_move_of_a_slab_atom_but_H_ang": 0.13, "bader_charge_e": 0.98, "atoms'_Hirshfeld_moments_muB": [2.9], "moment_of_the_cell_muB": 5.0, "highest_filled_and_lowest_empty_level_on_the_mesh_from_the_vacuum_eV": [-4.0, -3.28]}}, "free_atom's_unpaired_electrons": {"r²SCAN+rVV10": 5.0, "PBEsol": 5.0, "rev-vdW-DF2": 5.0, "HSE06+D3(BJ)": 5.0, "r²SCAN+rVV10 in VASP": 5.0}, "bulk_metal_cohesive_energy_eV": {"r²SCAN+rVV10": 6.76, "PBEsol": 7.7, "rev-vdW-DF2": 7.34}, "clean_slab_in_r²SCAN+rVV10": {"band_edges_from_the_vacuum_on_a_3x3_mesh_through_Gamma_eV": [-5.95, -3.98]}, "notes_on_the_results": {"doubts": ["The lone adatom is only metastable. A separate search found one that stretches or opens a bond of the surface, and is more strongly bound by 1.71 eV in PBEsol (39% of its binding) and 1.63 eV in r²SCAN+rVV10 (44% of its binding).", "The program questioned the state or energy of the free atom in PBEsol (fractionally_occupied_shell) and the free atom in rev-vdW-DF2 (fractionally_occupied_shell)."]}, "run_times": ["relaxations with a learned potential, and not DFT, 5 runs (49 to 50 atoms): 1 to 10 s each on one shared H100.", "search for a cluster's structures on the learned potential PET-MAD-S v1.6.0, 2 runs (49 to 50 atoms): 85 to 204 s each on 8 vCPUs (AMD EPYC).", "search for a cluster's structures on the learned potential PET-OMat-S v1.0.0, 2 runs (49 to 50 atoms): 75 to 185 s each on 8 vCPUs (AMD EPYC).", "r²SCAN+rVV10 points of a first look at a cluster, in our DFT code, 8 runs (49 to 50 atoms): 93 to 1,598 s each on 8 vCPUs (AMD EPYC, AMD EPYC 9755, Intel Xeon).", "r²SCAN+rVV10 points of a first look at a cluster (first steps chosen on PET-MAD-S v1.6.0, corrected to them), in our DFT code, 4 runs (49 to 50 atoms): 124 to 273 s each on 8 vCPUs (AMD EPYC, AMD EPYC 9755).", "r²SCAN+rVV10 points of a first look at a cluster (first steps chosen on PET-OMat-S v1.0.0, corrected to them), in our DFT code, 6 runs (49 to 50 atoms): 105 to 543 s each on 8 vCPUs (AMD EPYC, AMD EPYC 9755, Intel Xeon).", "r²SCAN+rVV10 points that relax a cluster (first steps chosen on PET-OMat-S v1.0.0, corrected to them), in our DFT code, 2 runs (50 atoms): 354 to 2,025 s each on 8 vCPUs (Intel Xeon).", "r²SCAN+rVV10 points that relax a cluster, in our DFT code, 3 runs (49 to 50 atoms): 64 to 324 s each on 8 vCPUs (AMD EPYC, Intel Xeon).", "r²SCAN+rVV10 points that relax a cluster (first steps chosen on PET-MAD-S v1.6.0, corrected to them), in our DFT code (50 atoms): 191 s on 8 vCPUs (AMD EPYC).", "r²SCAN+rVV10 points that relax a cluster, with the search for lower states, in our DFT code, 2 runs (49 to 50 atoms): 261 to 336 s each on 16 vCPUs (AMD EPYC).", "r²SCAN+rVV10 points that relax a cluster, with the search for lower states (first steps chosen on PET-MAD-S v1.6.0, corrected to them), in our DFT code (50 atoms): 966 s on 16 vCPUs (Intel Xeon).", "r²SCAN+rVV10 points that relax a cluster, with the search for lower states (first steps chosen on PET-OMat-S v1.0.0, corrected to them), in our DFT code (50 atoms): 642 s on 16 vCPUs (AMD EPYC).", "PBEsol points that relax a cluster, with the search for lower states, in our DFT code, 2 runs (49 to 50 atoms): 108 to 131 s each on 16 vCPUs (AMD EPYC, Intel Xeon).", "rev-vdW-DF2 points that relax a cluster, with the search for lower states, in our DFT code, 2 runs (49 to 50 atoms): 131 to 238 s each on 16 vCPUs (AMD EPYC, Intel Xeon).", "HSE06+D3(BJ) single point of a cluster on its slab, with the search for lower states, in our DFT code, 3 runs (49 to 50 atoms): 779 to 1,461 s each on 32 vCPUs (AMD EPYC, Intel Xeon).", "r²SCAN+rVV10 single points of a cluster lifted off its slab, with the search for lower states, in our DFT code, 2 runs (2 atoms): 144 to 204 s each on 8 vCPUs (AMD EPYC, Intel Xeon).", "PBEsol points that relax a cluster, with the search for lower states (first steps chosen on PET-MAD-S v1.6.0, corrected to them), in our DFT code (50 atoms): 632 s on 16 vCPUs (Intel Xeon).", "rev-vdW-DF2 points that relax a cluster, with the search for lower states (first steps chosen on PET-MAD-S v1.6.0, corrected to them), in our DFT code (50 atoms): 328 s on 16 vCPUs (AMD EPYC).", "r²SCAN+rVV10 scan of a sheet's lattice constant in our DFT code (3 atoms): 13 s on 8 vCPUs (AMD EPYC).", "r²SCAN+rVV10 relaxation of a clean slab in our DFT code (48 atoms): 75 s on 16 vCPUs (AMD EPYC).", "test of whether clusters break a slab's bonds, on the learned potential PET-MAD-S v1.6.0 (52 atoms): 113 s on 4 vCPUs (AMD EPYC).", "test of whether clusters break a slab's bonds, on the learned potential PET-OMat-S v1.0.0 (52 atoms): 53 s on 4 vCPUs (Intel Xeon).", "PBEsol scan of a sheet's lattice constant in our DFT code (3 atoms): 12 s on 8 vCPUs (AMD EPYC).", "PBEsol relaxation of a clean slab in our DFT code, 2 runs (48 atoms): 8 to 68 s each on 16 vCPUs (AMD EPYC).", "rev-vdW-DF2 scan of a sheet's lattice constant in our DFT code (3 atoms): 23 s on 8 vCPUs (AMD EPYC).", "rev-vdW-DF2 relaxation of a clean slab in our DFT code, 2 runs (48 atoms): 11 to 86 s each on 16 vCPUs (AMD EPYC, Intel Xeon).", "r²SCAN+rVV10 single point of a clean slab, with the search for lower states, in our DFT code (48 atoms): 66 s on 16 vCPUs (AMD EPYC).", "r²SCAN+rVV10 states of a free atom in our DFT code (1 atoms): 89 s on 8 vCPUs (AMD EPYC).", "r²SCAN+rVV10 relaxation of a bulk metal in our DFT code (1 atoms): 10 s on 8 vCPUs (AMD EPYC).", "r²SCAN+rVV10 single point of a clean slab, for its band edges, in our DFT code (48 atoms): 8 s on one H200.", "PBEsol single point of a clean slab, with the search for lower states, in our DFT code (48 atoms): 32 s on 16 vCPUs (AMD EPYC).", "PBEsol states of a free atom in our DFT code (1 atoms): 28 s on 8 vCPUs (AMD EPYC).", "PBEsol relaxation of a bulk metal in our DFT code (1 atoms): 8 s on 8 vCPUs (AMD EPYC).", "rev-vdW-DF2 single point of a clean slab, with the search for lower states, in our DFT code (48 atoms): 40 s on 16 vCPUs (AMD EPYC).", "rev-vdW-DF2 states of a free atom in our DFT code (1 atoms): 267 s on 8 vCPUs (AMD EPYC).", "rev-vdW-DF2 relaxation of a bulk metal in our DFT code (1 atoms): 9 s on 8 vCPUs (AMD EPYC).", "HSE06+D3(BJ) single point of a clean slab, with the search for lower states, in our DFT code (48 atoms): 23 s on one H200.", "HSE06+D3(BJ) states of a free atom in our DFT code (1 atoms): 329 s on 8 vCPUs (AMD EPYC 9755).", "HSE06+D3(BJ) single point of a clean slab, for its band edges, in our DFT code (48 atoms): 8 s on one H200."]}